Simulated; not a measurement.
{"series": "Au clusters on Ag(111)", "what_changes": "the number of atoms", "about": "These values are gathered from the members' own records, and the series may have further members that aren't given here. A pair of members is compared in the methods that have both. The methods disagree on it if two put it in opposite orders, each by more than any stated margin, and it's otherwise too close to tell if one is within that margin. Signs are counted likewise. A percentage is null where the mean size is within the margin. Agreement between methods doesn't show that they're right.", "quantities": [{"quantity": "heaped less flat, for the whole cluster (positive if flat is lower), in eV", "methods_and_checks": ["Slab DFT in our DFT code, on the lowest flat and heaped clusters that a search with learned potentials and DFT found. Each semilocal method relaxed those, and any hybrid's or VASP's values are single points. A positive binding is a gain. One that breaks or much stretches a bond of the slab counts as reacted, and is used only where no other was found, or where most clusters react. A cluster is heaped if an atom sits on top of others, or stands over 1.2 Å above one and clearly further from the slab, so an upright one counts. Any other is called flat, and can be tilted, puckered or even three-dimensional. Either may be a saddle. This method missed our own marks against measurements. In r²SCAN+rVV10, dimers' binding on metals had a median error of 47% (0.09 eV; always guessing the measured median gives 34%), too strong in 6 of 14, with the right sign in 10 of 11 changes over 0.1 eV. Lone atoms' binding, nearly all on metals, had a median error of 26% (0.53 eV; always guessing the measured median gives 15%), too strong in 21 of 26, with the right sign in 48 of 62 changes over 0.1 eV. Whether the flat cluster of six is the lower gave the observed wetting in 50 of 59 pairs, and wrongly said 'wets' in 9 and 'does not wet' in 0, while guessing that metals alone are wetted gets 50. No nitride, silica or passivated face was among these. The search can miss a form's lowest cluster, and the slab, its mesh or a sheet's cell can be too small. A search of twice the effort from another seed, on 25 random pairs whose surface mostly stays intact, ended over 0.1 eV lower for 8 of 129 structures and as much higher for 1 (by at most 1.2 eV, or 11% of that one's binding against free atoms). It found 6 forms that the first hadn't, and missed 3. With a denser mesh (and a metal one layer thicker) or a wider sheet, the binding per atom of 12 clusters of four against free atoms moved by at most 0.09 eV (2%). Heaped less flat moved by at most 0.11 eV (10% of its mean size), but for one case whose new search missed the lowest heap, by 2.0 eV."], "members": [{"member": "2 atoms", "r²SCAN+rVV10": 1.38, "RPBE": 0.72, "PBEsol": 1.26}, {"member": "3 atoms", "r²SCAN+rVV10": 0.88, "RPBE": 0.43, "PBEsol": 0.76}, {"member": "4 atoms", "note": "Its own record lists doubts.", "r²SCAN+rVV10": 0.53, "RPBE": 0.16, "PBEsol": 0.45}, {"member": "5 atoms", "note": "Its own record lists doubts.", "r²SCAN+rVV10": 0.42, "RPBE": 0.16, "PBEsol": 0.36}, {"member": "6 atoms", "note": "Its own record lists doubts.", "r²SCAN+rVV10": 0.4, "RPBE": 0.23, "PBEsol": 0.36}], "agreement": {"margin": 0.05, "all methods": {"on_each_member's_sign": {"agree": 5, "disagree": 0}, "on_each_pair's_order": {"agree": 7, "disagree": 1, "too_close_to_tell": 2}}, "RPBE against r²SCAN+rVV10": {"on_each_member's_sign": {"agree": 5, "disagree": 0}, "on_each_pair's_order": {"agree": 7, "disagree": 1, "too_close_to_tell": 2}, "mean_difference": -0.382, "mean_absolute_difference_as_percent_of_the_mean_size": 52.9, "mean_absolute_difference_in_changes_between_members_as_percent_of_their_mean_size": 48.3}, "PBEsol against r²SCAN+rVV10": {"on_each_member's_sign": {"agree": 5, "disagree": 0}, "on_each_pair's_order": {"agree": 9, "disagree": 0, "too_close_to_tell": 1}, "mean_difference": -0.084, "mean_absolute_difference_as_percent_of_the_mean_size": 11.6, "mean_absolute_difference_in_changes_between_members_as_percent_of_their_mean_size": 9.1}}}, {"quantity": "binding of the last atom, against a lone adatom, in eV", "methods_and_checks": ["Slab DFT in our DFT code, on the lowest flat and heaped clusters that a search with learned potentials and DFT found. Each semilocal method relaxed those, and any hybrid's or VASP's values are single points. A positive binding is a gain. One that breaks or much stretches a bond of the slab counts as reacted, and is used only where no other was found, or where most clusters react. A cluster is heaped if an atom sits on top of others, or stands over 1.2 Å above one and clearly further from the slab, so an upright one counts. Any other is called flat, and can be tilted, puckered or even three-dimensional. Either may be a saddle. This method missed our own marks against measurements. In r²SCAN+rVV10, dimers' binding on metals had a median error of 47% (0.09 eV; always guessing the measured median gives 34%), too strong in 6 of 14, with the right sign in 10 of 11 changes over 0.1 eV. Lone atoms' binding, nearly all on metals, had a median error of 26% (0.53 eV; always guessing the measured median gives 15%), too strong in 21 of 26, with the right sign in 48 of 62 changes over 0.1 eV. Whether the flat cluster of six is the lower gave the observed wetting in 50 of 59 pairs, and wrongly said 'wets' in 9 and 'does not wet' in 0, while guessing that metals alone are wetted gets 50. No nitride, silica or passivated face was among these. The search can miss a form's lowest cluster, and the slab, its mesh or a sheet's cell can be too small. A search of twice the effort from another seed, on 25 random pairs whose surface mostly stays intact, ended over 0.1 eV lower for 8 of 129 structures and as much higher for 1 (by at most 1.2 eV, or 11% of that one's binding against free atoms). It found 6 forms that the first hadn't, and missed 3. With a denser mesh (and a metal one layer thicker) or a wider sheet, the binding per atom of 12 clusters of four against free atoms moved by at most 0.09 eV (2%). Heaped less flat moved by at most 0.11 eV (10% of its mean size), but for one case whose new search missed the lowest heap, by 2.0 eV."], "members": [{"member": "2 atoms", "r²SCAN+rVV10": 0.14, "RPBE": 0.01, "PBEsol": 0.16}, {"member": "3 atoms", "r²SCAN+rVV10": 0.38, "RPBE": 0.2, "PBEsol": 0.39}, {"member": "4 atoms", "note": "Its own record lists doubts.", "r²SCAN+rVV10": 0.33, "RPBE": 0.01, "PBEsol": 0.37}, {"member": "5 atoms", "note": "Its own record lists doubts.", "r²SCAN+rVV10": 0.48, "RPBE": 0.21, "PBEsol": 0.52}, {"member": "6 atoms", "note": "Its own record lists doubts.", "r²SCAN+rVV10": 0.53, "RPBE": 0.23, "PBEsol": 0.56}], "agreement": {"margin": 0.05, "all methods": {"on_each_member's_sign": {"agree": 3, "disagree": 0, "too_close_to_tell": 2}, "on_each_pair's_order": {"agree": 5, "disagree": 0, "too_close_to_tell": 5}}, "RPBE against r²SCAN+rVV10": {"on_each_member's_sign": {"agree": 3, "disagree": 0, "too_close_to_tell": 2}, "on_each_pair's_order": {"agree": 5, "disagree": 0, "too_close_to_tell": 5}, "mean_difference": -0.24, "mean_absolute_difference_as_percent_of_the_mean_size": 64.5, "mean_absolute_difference_in_changes_between_members_as_percent_of_their_mean_size": 53.8}, "PBEsol against r²SCAN+rVV10": {"on_each_member's_sign": {"agree": 5, "disagree": 0}, "on_each_pair's_order": {"agree": 8, "disagree": 0, "too_close_to_tell": 2}, "mean_difference": 0.028, "mean_absolute_difference_as_percent_of_the_mean_size": 7.5, "mean_absolute_difference_in_changes_between_members_as_percent_of_their_mean_size": 8.6}}}, {"quantity": "energy per atom over the bulk metal, in eV", "methods_and_checks": ["Slab DFT in our DFT code, on the lowest flat and heaped clusters that a search with learned potentials and DFT found. Each semilocal method relaxed those, and any hybrid's or VASP's values are single points. A positive binding is a gain. One that breaks or much stretches a bond of the slab counts as reacted, and is used only where no other was found, or where most clusters react. A cluster is heaped if an atom sits on top of others, or stands over 1.2 Å above one and clearly further from the slab, so an upright one counts. Any other is called flat, and can be tilted, puckered or even three-dimensional. Either may be a saddle. This method missed our own marks against measurements. In r²SCAN+rVV10, dimers' binding on metals had a median error of 47% (0.09 eV; always guessing the measured median gives 34%), too strong in 6 of 14, with the right sign in 10 of 11 changes over 0.1 eV. Lone atoms' binding, nearly all on metals, had a median error of 26% (0.53 eV; always guessing the measured median gives 15%), too strong in 21 of 26, with the right sign in 48 of 62 changes over 0.1 eV. Whether the flat cluster of six is the lower gave the observed wetting in 50 of 59 pairs, and wrongly said 'wets' in 9 and 'does not wet' in 0, while guessing that metals alone are wetted gets 50. No nitride, silica or passivated face was among these. The search can miss a form's lowest cluster, and the slab, its mesh or a sheet's cell can be too small. A search of twice the effort from another seed, on 25 random pairs whose surface mostly stays intact, ended over 0.1 eV lower for 8 of 129 structures and as much higher for 1 (by at most 1.2 eV, or 11% of that one's binding against free atoms). It found 6 forms that the first hadn't, and missed 3. With a denser mesh (and a metal one layer thicker) or a wider sheet, the binding per atom of 12 clusters of four against free atoms moved by at most 0.09 eV (2%). Heaped less flat moved by at most 0.11 eV (10% of its mean size), but for one case whose new search missed the lowest heap, by 2.0 eV."], "members": [{"member": "2 atoms", "r²SCAN+rVV10": 0.65, "RPBE": 0.32, "PBEsol": 0.67}, {"member": "3 atoms", "r²SCAN+rVV10": 0.54, "RPBE": 0.26, "PBEsol": 0.56}, {"member": "4 atoms", "note": "Its own record lists doubts.", "r²SCAN+rVV10": 0.51, "RPBE": 0.27, "PBEsol": 0.52}, {"member": "5 atoms", "note": "Its own record lists doubts.", "r²SCAN+rVV10": 0.45, "RPBE": 0.24, "PBEsol": 0.46}, {"member": "6 atoms", "note": "Its own record lists doubts.", "r²SCAN+rVV10": 0.41, "RPBE": 0.22, "PBEsol": 0.42}], "agreement": {"margin": 0.04, "all methods": {"on_each_member's_sign": {"agree": 5, "disagree": 0}, "on_each_pair's_order": {"agree": 5, "disagree": 0, "too_close_to_tell": 5}}, "RPBE against r²SCAN+rVV10": {"on_each_member's_sign": {"agree": 5, "disagree": 0}, "on_each_pair's_order": {"agree": 5, "disagree": 0, "too_close_to_tell": 5}, "mean_difference": -0.25, "mean_absolute_difference_as_percent_of_the_mean_size": 48.8, "mean_absolute_difference_in_changes_between_members_as_percent_of_their_mean_size": 61.4}, "PBEsol against r²SCAN+rVV10": {"on_each_member's_sign": {"agree": 5, "disagree": 0}, "on_each_pair's_order": {"agree": 8, "disagree": 0, "too_close_to_tell": 2}, "mean_difference": 0.014, "mean_absolute_difference_as_percent_of_the_mean_size": 2.7, "mean_absolute_difference_in_changes_between_members_as_percent_of_their_mean_size": 5.3}}}]}